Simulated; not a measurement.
{"material": "P-6m2 TaN(11-20) on Cm ScAl₃N₄(010) [wurtzite (11-20)]", "family": "metals on semiconductors and insulators", "design": {"substrate": "ScAl3N4", "film": "TaN P-6m2", "fit": 1}, "method": "One abrupt interface between two stoichiometric slabs in vacuum, at 0 K, with the film strained to the substrate. Indices are on the axes of each space group's standard setting. Each crystal was relaxed beforehand in r²SCAN+rVV10 in VASP. The learned potential PET-MAD ranked its faces and endings, and with D3 chose the arrangement, and but for magnetic metals and some other magnets set the film's thinning and inner displacements and each slab's far face, which DFT holds as they are. r²SCAN+rVV10 in our DFT code (PAW, 480 eV, dipole correction) relaxed up to 6 Å on each side of the interface, and the same atoms of each slab alone, for up to three pairs of endings. The values are those of the pair with the highest work of separation less the cost of its two cuts, which is the potential's less what the bare slabs gain in DFT. Band edges are those of the unstrained bulk crystals in HSE06, plus any spin–orbit shift from r²SCAN in VASP, lined up by the atoms' potentials in each slab's middle, and followed to the interface along any field there.", "check_against_measurements": {"summary": "The barriers were compared with published measurements on 249 pairs, whatever face was measured and with a pair's two barriers related by its measured gap, and were 0.45 eV off for electrons and 0.53 for holes (root mean square), with the largest misses on wide gaps. Their differences between two substrates under one metal beat predicting none, though for electrons only narrowly without the gaps of over 5 eV, but those between two metals on one substrate didn't: they were 0.44 eV off against 0.38, though 70% of those measured at 0.2 eV or more had the right sign. The works were compared with those of 62 pairs, mostly from liquid drops on ceramics or glass and then raised by 28% (the median by which the solid metals' calculated surface energies exceed their liquids' measured surface tensions), and were 0.76 J/m² too high on average, most of all on nitrides, SiC and diamond, and their differences were worse than predicting none (1.04 against 0.54 J/m²). The dipole is unchecked. Where two metals' barriers were calculated to differ by 0.65 eV or more, the measured difference was typically a third of that, so a ranking of metals is the calculation's, and may not hold in real contacts. The 25 electron barriers that were calculated at 0.6 eV or less, with 1.5 eV or more for holes, were 0.5 eV too low on average. About a fifth of the library was added after this comparison: most of its magnets, ordered alloys and semimetals, every crystal of over 24 atoms, and those with Pr, Nd or a noble gas. Eleven electron barriers with those metals, seven of them Cr's, were then 0.77 eV off, or 0.43 without Cr on BN, which was 2.2 eV too low. Three more were stopped unfinished.", "properties": {"electron barrier": {"bar": "missed, with an error in a change of substrate of 0.63 eV, against a bar of 0.40 and 1.31 for predicting no change", "least_change_taken_as_resolved": "0.65 eV"}, "hole barrier": {"bar": "missed, with an error in a change of substrate of 0.80 eV, against a bar of 0.40 and 1.71 for predicting no change", "least_change_taken_as_resolved": "0.8 eV"}}, "failed": {"a barrier's change between two metals on one substrate": "an error of 0.44 eV, against a bar of 0.40 and 0.38 for predicting no change", "work of separation": "an error in a change of 1.04 J/m², against a bar of 0.45 and 0.54 for predicting no change"}}, "known_limit": "Against measurements of liquid metals on crystals with a gap, this method's works of separation did worse than predicting no change. They are those of ideal, clean faces, and can be many times the measured ones, above all on diamond, SiC and nitrides. Our DFT code often warns that a k-mesh, which is shifted off Γ, lacks the crystal's symmetry. For 107 bulk crystals with that warning, the HSE06 gaps were within 0.1 eV of VASP's. Its effect on the slabs is untested.", "warnings": ["ScAl₃N₄ is a small ordered cell, which stands for a crystal whose mixed atoms are usually disordered. Its gap and band edges may differ from a random one's by a few tenths of an eV.", "Nothing tests how far the two crystals would react in time, or whether this interface could be grown. Other faces, endings or oxygen contents can give very different values."], "substrate": {"formula": "ScAl3N4", "space_group": "Cm", "lattice_lengths_A": [11.554, 3.202, 5.592], "face": "(010)", "cells_in_the_ending": 1, "outer_planes_before_relaxing": "ScAl₃N₄, ScAl₃N₄ at 1.6 Å", "on_the_relaxed_bare_face": "each element's outermost atom lies at a depth of 0.0 Å for Sc, 0.1 Å for N and 0.4 Å for Al", "hse06_gap_eV": 5.04, "r2scan_rvv10_gap_without_spin_orbit_coupling_eV": 4.23, "spin_orbit_coupling_included": false, "bare_ionisation_energy_eV": 6.02, "bare_electron_affinity_eV": 0.98}, "film": {"formula": "TaN", "space_group": "P-6m2", "lattice_lengths_A": [2.931, 2.931, 2.881], "face": "(11-20)", "cells_in_the_ending": 1, "outer_planes_before_relaxing": "TaN, TaN at 1.5 Å, TaN at 2.9 Å", "on_the_relaxed_bare_face": "each element's outermost atom lies at a depth of 0.0 Å for Ta and 0.1 Å for N", "note": "The lattice lengths are the unstrained crystal's, and the bare levels the strained film's.", "bare_work_function_eV": 4.79}, "fit": "4 cells of TaN(11-20) on 1 of ScAl₃N₄(010), with [0001] along [001], in 56.5 Å² and 160 atoms; the film is strained by −0.4% and −2.9% in the plane and +0.8% along its normal", "values": {"electron_barrier_eV": 2.35, "hole_barrier_eV": 2.69, "work_of_separation_J_per_m2": 2.58, "shortest_distance_across_A": 1.94, "interface_dipole_eV": 1.46}, "standard_errors": {}, "definitions": {"electron_barrier_eV": "The substrate's conduction edge less the Fermi level.", "hole_barrier_eV": "The Fermi level less the substrate's valence edge.", "work_of_separation_J_per_m2": "The energy to part the interface into two relaxed slabs, with the film still strained.", "shortest_distance_across_A": "The shortest distance between an atom of the substrate and one of the film.", "interface_dipole_eV": "How far joining raises the film's levels against the substrate's, from where a common vacuum level puts them."}, "search": ["the learned potential PET-MAD, with D3's dispersion, relaxed 32 placings, and has a work of separation of 2.95 J/m² for this one", "ScAl₃N₄ ends, before relaxing and in one cell of its face, in ScAl₃N₄, ScAl₃N₄ at 1.6 Å", "TaN ends, before relaxing and in one cell of its face, in TaN, TaN at 1.5 Å, TaN at 2.9 Å", "ScAl₃N₄'s indices are on its ordered cell's axes, and its (010) is the (11-20) face of its parent wurtzite"], "other_endings": [], "bonding": "shortest distance across 1.94 Å (N–Al, the film's atom first); contacts within 1.17 times their covalent radii and 0.7 Å of both atoms' shortest: N–Al 1.8 per nm² at 1.94 Å, Ta–N 7.1 per nm² at 1.96–2.41 Å, N–Sc 1.8 per nm² at 2.21 Å, Ta–Al 5.3 per nm² at 2.73–2.82 Å", "structure": {"cell_A": [[5.592, 0.0, 0.0], [0.0, 10.111, 0.0], [0.0, 0.0, 43.2]], "symbols": "Sc Al Al Al N N N N Sc Al Al Al N N N N Sc Al Al Al N N N N Sc Al Al Al N N N N Sc Al Al Al N N N N Sc Al Al Al N N N N Sc Al Al Al N N N N Sc Al Al Al N N N N Sc Al Al Al N N N N Sc Al Al Al N N N N Sc Al Al Al N N N N Sc Al Al Al N N N N Ta N Ta N Ta N Ta N Ta N Ta N Ta N Ta N Ta N Ta N Ta N Ta N Ta N Ta N Ta N Ta N Ta N Ta N Ta N Ta N Ta N Ta N Ta N Ta N Ta N Ta N Ta N Ta N Ta N Ta N Ta N Ta N", "substrate_atoms": 96, "positions_from_the_learned_potential_A": [[2.72, 4.99, 6.62], [4.48, 2.71, 7.19], [3.01, 0.13, 7.07], [4.41, 7.66, 7.1], [4.64, 4.47, 6.9], [2.86, 1.93, 6.98], [4.55, 9.41, 6.7], [2.78, 6.93, 6.98], [0.03, 10.06, 8.29], [1.87, 7.6, 8.43], [5.57, 5.1, 8.39], [1.83, 2.55, 8.44], [2.0, 9.51, 8.43], [0.0, 7.06, 8.45], [1.73, 4.41, 8.31], [0.01, 2.03, 8.49], [2.77, 5.04, 9.97], [4.69, 2.62, 10.08], [2.84, 0.04, 10.04], [4.64, 7.6, 10.06], [4.78, 4.52, 10.03], [2.82, 2.01, 10.04], [4.58, 9.48, 9.97], [2.78, 7.12, 10.06], [0.0, 10.11, 11.62], [1.91, 7.68, 11.62], [0.04, 5.11, 11.62], [1.86, 2.54, 11.62], [2.0, 9.58, 11.62], [0.04, 7.07, 11.62], [1.76, 4.41, 11.62], [0.0, 2.08, 11.62], [2.8, 5.05, 13.22], [4.7, 2.63, 13.22], [2.83, 0.05, 13.22], [4.66, 7.6, 13.22], [4.79, 4.53, 13.22], [2.84, 2.01, 13.22], [4.55, 9.47, 13.22], [2.8, 7.13, 13.22], [0.0, 10.11, 14.82], [1.91, 7.68, 14.82], [0.04, 5.11, 14.82], [1.86, 2.54, 14.82], [2.0, 9.58, 14.82], [0.04, 7.07, 14.82], [1.76, 4.41, 14.82], [0.0, 2.08, 14.82], [2.8, 5.05, 16.43], [4.7, 2.63, 16.43], [2.83, 0.05, 16.43], [4.66, 7.6, 16.43], [4.79, 4.53, 16.43], [2.84, 2.01, 16.43], [4.55, 9.47, 16.43], [2.8, 7.13, 16.43], [0.0, 10.11, 18.03], [1.91, 7.68, 18.03], [0.04, 5.11, 18.03], [1.86, 2.54, 18.03], [2.0, 9.58, 18.03], [0.04, 7.07, 18.03], [1.76, 4.41, 18.03], [0.0, 2.08, 18.03], [2.78, 5.01, 19.69], [4.71, 2.61, 19.61], [2.86, 0.05, 19.55], [4.64, 7.61, 19.61], [4.79, 4.52, 19.67], [2.83, 2.04, 19.58], [4.59, 9.5, 19.69], [2.81, 7.07, 19.59], [0.03, 10.08, 21.36], [1.86, 7.59, 21.13], [5.57, 5.12, 21.3], [1.84, 2.59, 21.13], [1.95, 9.47, 21.0], [5.58, 7.05, 21.23], [1.73, 4.45, 21.42], [0.01, 2.09, 21.22], [2.57, 4.94, 23.2], [4.64, 2.66, 22.76], [2.83, 0.01, 22.46], [4.57, 7.54, 22.8], [4.66, 4.59, 23.0], [2.89, 1.92, 22.53], [4.41, 9.39, 22.9], [2.72, 7.06, 22.79], [5.21, 10.1, 24.65], [1.78, 8.1, 24.05], [5.25, 5.25, 24.74], [1.7, 1.75, 23.95], [1.54, 9.94, 23.77], [0.1, 7.1, 24.29], [2.13, 3.38, 24.86], [5.49, 2.04, 24.26], [3.08, 0.01, 36.58], [4.48, 8.63, 36.52], [3.08, 7.72, 35.21], [4.47, 0.97, 35.21], [3.08, 0.13, 33.7], [4.47, 8.55, 33.69], [3.08, 7.71, 32.24], [4.47, 0.98, 32.23], [3.08, 0.13, 30.75], [4.47, 8.56, 30.77], [3.08, 7.71, 29.31], [4.47, 0.97, 29.3], [3.07, 0.13, 27.77], [4.48, 8.51, 27.81], [3.05, 7.59, 26.42], [4.46, 1.03, 26.48], [3.08, 5.07, 36.58], [4.48, 3.57, 36.52], [3.08, 2.67, 35.21], [4.47, 6.02, 35.21], [3.08, 5.18, 33.7], [4.47, 3.49, 33.69], [3.08, 2.66, 32.24], [4.47, 6.03, 32.23], [3.08, 5.18, 30.76], [4.47, 3.5, 30.77], [3.08, 2.65, 29.31], [4.48, 6.02, 29.31], [3.07, 5.17, 27.85], [4.49, 3.48, 27.8], [3.06, 2.62, 26.39], [4.41, 6.02, 26.39], [0.28, 0.01, 36.58], [1.68, 8.63, 36.52], [0.28, 7.72, 35.21], [1.68, 0.97, 35.21], [0.28, 0.13, 33.7], [1.68, 8.55, 33.69], [0.28, 7.71, 32.24], [1.68, 0.98, 32.23], [0.28, 0.13, 30.75], [1.68, 8.56, 30.76], [0.28, 7.71, 29.3], [1.68, 0.97, 29.3], [0.29, 0.14, 27.76], [1.68, 8.51, 27.81], [0.29, 7.6, 26.35], [1.67, 1.06, 26.47], [0.28, 5.07, 36.58], [1.68, 3.57, 36.52], [0.28, 2.67, 35.21], [1.68, 6.02, 35.21], [0.28, 5.18, 33.7], [1.68, 3.49, 33.69], [0.28, 2.66, 32.24], [1.68, 6.03, 32.23], [0.28, 5.18, 30.76], [1.68, 3.5, 30.76], [0.28, 2.66, 29.29], [1.67, 6.02, 29.32], [0.28, 5.18, 27.74], [1.68, 3.49, 27.82], [0.28, 2.63, 26.24], [1.71, 6.05, 26.51]], "relaxed_positions_A": [[2.72, 4.99, 6.62], [4.48, 2.71, 7.19], [3.01, 0.13, 7.07], [4.41, 7.66, 7.1], [4.64, 4.47, 6.9], [2.86, 1.93, 6.98], [4.55, 9.41, 6.7], [2.78, 6.93, 6.98], [0.03, 10.06, 8.29], [1.87, 7.6, 8.43], [5.57, 5.1, 8.39], [1.83, 2.55, 8.44], [2.0, 9.51, 8.43], [0.0, 7.06, 8.45], [1.73, 4.41, 8.31], [0.01, 2.03, 8.49], [2.77, 5.04, 9.97], [4.69, 2.62, 10.08], [2.84, 0.04, 10.04], [4.64, 7.6, 10.06], [4.78, 4.52, 10.03], [2.82, 2.01, 10.04], [4.58, 9.48, 9.97], [2.78, 7.12, 10.06], [0.0, 10.11, 11.62], [1.91, 7.68, 11.62], [0.04, 5.11, 11.62], [1.86, 2.54, 11.62], [2.0, 9.58, 11.62], [0.04, 7.07, 11.62], [1.76, 4.41, 11.62], [0.0, 2.08, 11.62], [2.8, 5.05, 13.22], [4.7, 2.63, 13.22], [2.83, 0.05, 13.22], [4.66, 7.6, 13.22], [4.79, 4.53, 13.22], [2.84, 2.01, 13.22], [4.55, 9.47, 13.22], [2.8, 7.13, 13.22], [0.0, 10.11, 14.82], [1.91, 7.68, 14.82], [0.04, 5.11, 14.82], [1.86, 2.54, 14.82], [2.0, 9.58, 14.82], [0.04, 7.07, 14.82], [1.76, 4.41, 14.82], [0.0, 2.08, 14.82], [2.8, 5.05, 16.43], [4.7, 2.63, 16.43], [2.83, 0.05, 16.43], [4.66, 7.6, 16.43], [4.79, 4.53, 16.43], [2.84, 2.01, 16.43], [4.55, 9.47, 16.43], [2.8, 7.13, 16.43], [0.0, 10.11, 18.03], [1.91, 7.68, 18.03], [0.04, 5.11, 18.03], [1.86, 2.54, 18.03], [2.0, 9.58, 18.03], [0.04, 7.07, 18.03], [1.76, 4.41, 18.03], [0.0, 2.08, 18.03], [2.77, 5.01, 19.71], [4.7, 2.62, 19.62], [2.85, 0.06, 19.56], [4.64, 7.62, 19.62], [4.78, 4.53, 19.67], [2.82, 2.05, 19.58], [4.59, 9.51, 19.68], [2.8, 7.06, 19.59], [0.02, 10.07, 21.4], [1.85, 7.59, 21.15], [5.54, 5.14, 21.32], [1.81, 2.59, 21.13], [1.94, 9.47, 20.99], [5.56, 7.07, 21.23], [1.71, 4.46, 21.42], [-0.01, 2.08, 21.22], [2.54, 4.93, 23.22], [4.6, 2.67, 22.76], [2.78, 0.03, 22.47], [4.53, 7.56, 22.81], [4.62, 4.6, 22.98], [2.86, 1.93, 22.52], [4.37, 9.41, 22.9], [2.69, 7.07, 22.81], [5.17, 10.11, 24.66], [1.74, 8.11, 24.09], [5.21, 5.29, 24.72], [1.68, 1.78, 23.95], [1.48, 9.96, 23.76], [0.06, 7.12, 24.3], [2.16, 3.38, 24.88], [5.43, 2.08, 24.3], [3.14, -0.05, 36.64], [4.54, 8.56, 36.57], [3.14, 7.66, 35.27], [4.54, 0.9, 35.26], [3.14, 0.06, 33.76], [4.54, 8.48, 33.74], [3.14, 7.64, 32.29], [4.54, 0.91, 32.29], [3.14, 0.07, 30.8], [4.54, 8.49, 30.82], [3.14, 7.66, 29.34], [4.54, 0.9, 29.33], [3.15, 0.09, 27.81], [4.55, 8.49, 27.87], [3.12, 7.53, 26.47], [4.53, 1.01, 26.53], [3.14, 5.0, 36.64], [4.54, 3.5, 36.57], [3.14, 2.6, 35.27], [4.54, 5.96, 35.26], [3.14, 5.11, 33.76], [4.54, 3.43, 33.74], [3.14, 2.59, 32.29], [4.54, 5.97, 32.29], [3.14, 5.12, 30.81], [4.54, 3.43, 30.81], [3.15, 2.59, 29.34], [4.54, 5.95, 29.33], [3.12, 5.11, 27.87], [4.55, 3.44, 27.83], [3.15, 2.61, 26.39], [4.47, 5.94, 26.4], [0.35, -0.05, 36.64], [1.75, 8.56, 36.57], [0.35, 7.66, 35.27], [1.74, 0.9, 35.26], [0.35, 0.06, 33.76], [1.74, 8.48, 33.74], [0.35, 7.64, 32.29], [1.74, 0.91, 32.29], [0.35, 0.07, 30.8], [1.74, 8.49, 30.81], [0.34, 7.65, 29.34], [1.75, 0.9, 29.32], [0.35, 0.09, 27.8], [1.75, 8.49, 27.86], [0.38, 7.58, 26.4], [1.74, 1.05, 26.52], [0.35, 5.0, 36.64], [1.75, 3.5, 36.57], [0.35, 2.6, 35.27], [1.74, 5.96, 35.26], [0.35, 5.11, 33.76], [1.74, 3.43, 33.74], [0.35, 2.59, 32.29], [1.74, 5.97, 32.29], [0.34, 5.12, 30.8], [1.74, 3.43, 30.81], [0.35, 2.6, 29.33], [1.74, 5.95, 29.34], [0.34, 5.12, 27.8], [1.75, 3.45, 27.85], [0.36, 2.6, 26.28], [1.75, 6.01, 26.54]], "largest_force_eV_per_A": 0.063}, "run_times": ["structure search with the learned potential PET-MAD and D3 (160 atoms): 291 s on 16 vCPUs (AMD EPYC).", "r²SCAN+rVV10 potentials and edges of a bulk crystal in our DFT code (8 atoms): 4 s on 16 vCPUs (AMD EPYC).", "HSE06 band edges of a bulk crystal in our DFT code (8 atoms): 8 s on 16 vCPUs (AMD EPYC).", "r²SCAN+rVV10 relaxation of a slab in our DFT code, 3 runs (64 to 160 atoms): 75 to 315 s each on 16 vCPUs (AMD EPYC, Intel Xeon).", "r²SCAN+rVV10 single point of a slab in our DFT code, 3 runs (64 to 160 atoms): 31 to 238 s each on 16 vCPUs (AMD EPYC, Intel Xeon)."]}